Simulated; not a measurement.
{"formula": "BaPbO2", "space_group": "P2_1/c", "property": "orbital make-up of the electronic states", "method": {"name": "r²SCAN, with Löwdin's projections of the states", "program": "our DFT code", "known_error": "In our tests on 61 crystals, our DFT code and VASP agreed within 0.05 eV on a centre and 1 point on a share nine times in ten, but another choice of orbitals often changes a share by 10 to 60% of itself, and typically moves a centre by 0.1 eV, or by 0.3 for an early metal's d and 0.7 for a metal's p."}, "notes": ["Our DFT code projects the states on free atoms' orbitals, made orthogonal by Löwdin's method, and our own script averages over energy, so counts and shares are approximate.", "A shell's centre is the mean energy of the middle 80% of its filled states, over all its element's atoms, and its marks are the means around their 10% and 90% points. Its count includes its share of the bonds, so a formally empty shell has one too.", "What a shell has below the lowest energy that is counted, as in the 2s bands of N, O and F, is left out, so its count can be short.", "Energies are from the valence-band top, and states are counted down to −12 eV, or −17 for Ba 5p and Pb 6s. A shell may have gaps between its marks, so its centre is a mean and needn't be a level. Weight in a distant band can pull a mark far out, and the centre too.", "The shares of the highest filled and the lowest empty state are means over any states that are degenerate with them. Those within 0.3 eV can differ, since a flatter band nearby can outweigh that state.", "The rest of the states lies in shells that aren't named, such as most elements' outer s, or in no orbital, as between the atoms. Most metals' empty p shells aren't projected on, so their neighbours' counts and shares take in part of that weight.", "The empty d shell of Ba is projected on for the shares, and not for the counts.", "The d shell of Ba is wide enough to take in part of the neighbours' states, so its weight in the filled states can be too high.", "These states are calculated without spin–orbit coupling, which would split Ba 5p and Pb 6p.", "The remaining notes are on the crystal's structure and ground state.", "The gap in r²SCAN is typically 20 to 30% too narrow, by our tests."], "caution": "The crystal's structure or ground state is in some doubt; see the notes after the results.", "structure": {"cell": {"a": 5.33, "b": 11.065, "c": 5.489, "beta": 91.97}, "sites": [["Ba", "4e", 0.0127, 0.1273, 0.2529], ["Pb", "4e", 0.4963, 0.6278, 0.7422], ["O", "4e", 0.0872, 0.1249, 0.7442], ["O", "4e", 0.4759, 0.6769, 0.1369]], "relaxed_in": "r²SCAN", "starting_structure": "a guess, made by putting other elements into another crystal's structure, and relaxing or resizing it with learned potentials"}, "values": {"filled_shells": {"Ba 5p": {"electrons_per_atom": 5.9, "centre_eV": -11.82, "lower_mark_eV": -12.2, "upper_mark_eV": -11.3}, "Pb 6s": {"electrons_per_atom": 1.6, "centre_eV": -6.34, "lower_mark_eV": -7.8, "upper_mark_eV": -0.8}, "Pb 6p": {"electrons_per_atom": 1.3, "centre_eV": -2.6, "lower_mark_eV": -4.3, "upper_mark_eV": -0.7}, "O 2p": {"electrons_per_atom": 5.1, "centre_eV": -2.09, "lower_mark_eV": -4.2, "upper_mark_eV": -1.0}}, "shares_within_0.3_eV_of_the_valence_band_top_percent": {"O 2p": 60, "Pb 6s": 20, "Pb 6p": 15, "Ba 5d": 3, "the rest": 2}, "shares_within_0.3_eV_of_the_conduction_band_bottom_percent": {"Pb 6p": 52, "Ba 5d": 19, "O 2p": 11, "Pb 6s": 3, "the rest": 15}, "shares_of_the_highest_filled_state_percent": {"O 2p": 63, "Pb 6s": 22, "Pb 6p": 12, "Ba 5d": 1, "the rest": 2}, "shares_of_the_lowest_empty_state_percent": {"Pb 6p": 51, "Ba 5d": 17, "O 2p": 11, "Pb 6s": 1, "the rest": 20}}, "ground_state": {"method": "r²SCAN", "program": "our DFT code", "energy_above_hull_meV_per_atom": 33, "magnetic_order": "none"}, "notes_on_the_results": {"notes": ["The highest energy at which Ba 5p holds most of the states is −11.46 eV, and the next band begins 3.25 eV above that.", "The remaining notes are on the crystal's structure and ground state.", "The crystal lies 33 meV per atom above another structure of this formula, one from our own calculations in space group P2_1/c too but with its atoms arranged differently."]}, "run_times": {"this_property": ["Our DFT code, r²SCAN single point with density of states, 2 runs (16 atoms, 75 k-points, 550-point k-mesh for the density of states): 52 to 68 s each on 16 vCPUs (Intel Xeon).", "Of these, the runs added for the analysis of the shells (methods run: r²SCAN) used 18 vCPU-minutes.", "Of these, the runs added for the analysis of the band edges (methods run: r²SCAN) used 14 vCPU-minutes.", "A calculation may also rest on runs that weren't added for it."]}}